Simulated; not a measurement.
{"material": "P4/nmm HfSiS(001) on I-43d Bi₄Si₃O₁₂(100)", "family": "metals on semiconductors and insulators", "design": {"substrate": "Bi4Si3O12", "film": "HfSiS", "fit": 1}, "method": "One abrupt interface between two stoichiometric slabs in vacuum, at 0 K, with the film strained to the substrate. Indices are on the axes of each space group's standard setting. Each crystal was relaxed beforehand in r²SCAN+rVV10 in VASP. The learned potential PET-MAD ranked its faces and endings, and with D3 chose the arrangement, and but for magnetic metals and some other magnets set the film's thinning and inner displacements and each slab's far face, which DFT holds as they are. r²SCAN+rVV10 in our DFT code (PAW, 480 eV, dipole correction) relaxed up to 6 Å on each side of the interface, and the same atoms of each slab alone, for up to three pairs of endings. The values are those of the pair with the highest work of separation less the cost of its two cuts, which is the potential's less what the bare slabs gain in DFT. That pair's bare substrate is then looked up in a table, made once beforehand, of the slabs that this library's calculations relaxed for the same cut of that face. The lowest in the same cell and on the same k-mesh is taken, unless one on another mesh, or in a smaller cell that tiles this one, is clearly lower. Any with more paired anions is passed over. The table's slab is run as it stands, in this cell and on this k-mesh, and here it's 0.23 J/m² lower than the search's own. So the work of separation, the substrate's bare levels and the dipole are that slab's. The bare film is the search's own, and may not be its lowest. The field that carries the joined cell's band edges to the interface is still fitted with the search's own slab. Band edges are those of the unstrained bulk crystals in HSE06, plus any spin–orbit shift, lined up by the atoms' potentials in each slab's middle, and followed to the interface along any field there. The spin–orbit shifts of Bi₄Si₃O₁₂ are HSE06's own, on that build. They're how far the whole zone's edges move, against the mean potential, when the coupling is turned on.", "check_against_measurements": {"summary": "The barriers were compared with published measurements on 249 pairs, whatever face was measured and with a pair's two barriers related by its measured gap, and were 0.45 eV off for electrons and 0.53 for holes (root mean square), with the largest misses on wide gaps. Their differences between two substrates under one metal beat predicting none, though for electrons only narrowly without the gaps of over 5 eV, but those between two metals on one substrate didn't: they were 0.44 eV off against 0.38, though 70% of those measured at 0.2 eV or more had the right sign. The works were compared with those of 62 pairs, mostly from liquid drops on ceramics or glass and then raised by 28% (the median by which the solid metals' calculated surface energies exceed their liquids' measured surface tensions), and were 0.76 J/m² too high on average, most of all on nitrides, SiC and diamond, and their differences were worse than predicting none (1.04 against 0.54 J/m²). The dipole is unchecked. Where two metals' barriers were calculated to differ by 0.65 eV or more, the measured difference was typically a third of that, so a ranking of metals is the calculation's, and may not hold in real contacts. The 25 electron barriers that were calculated at 0.6 eV or less, with 1.5 eV or more for holes, were 0.5 eV too low on average. About a fifth of the library was added after this comparison: most of its magnets, ordered alloys and semimetals, every crystal of over 24 atoms, and those with Pr, Nd or a noble gas. Eleven electron barriers with those metals, seven of them Cr's, were then 0.77 eV off, or 0.43 without Cr on BN, which was 2.2 eV too low. Three more were stopped unfinished.", "properties": {"electron barrier": {"bar": "missed, with an error in a change of substrate of 0.63 eV, against a bar of 0.40 and 1.31 for predicting no change", "least_change_taken_as_resolved": "0.65 eV"}, "hole barrier": {"bar": "missed, with an error in a change of substrate of 0.80 eV, against a bar of 0.40 and 1.71 for predicting no change", "least_change_taken_as_resolved": "0.8 eV"}}, "failed": {"a barrier's change between two metals on one substrate": "an error of 0.44 eV, against a bar of 0.40 and 0.38 for predicting no change", "work of separation": "an error in a change of 1.04 J/m², against a bar of 0.45 and 0.54 for predicting no change"}}, "known_limit": "Against measurements of liquid metals on crystals with a gap, this method's works of separation did worse than predicting no change. They are those of ideal, clean faces, and can be many times the measured ones, above all on diamond, SiC and nitrides.", "warnings": ["Only those faces of Bi₄Si₃O₁₂ that have small cells were tried, so it may have one of lower energy.", "Nothing tests how far the two crystals would react in time, or whether this interface could be grown. Other faces, endings or oxygen contents can give very different values."], "caution": "Some of these results are doubtful; see the notes after them.", "substrate": {"formula": "Bi4Si3O12", "space_group": "I-43d", "lattice_lengths_A": [10.239, 10.239, 10.239], "face": "(100)", "cells_in_the_ending": 1, "outer_planes_before_relaxing": "O, O at 0.6 Å, Si at 1.2 Å, O₃ at 1.7 Å (the cut goes through a plane of Si₂, and leaves it partly filled, with Si)", "on_the_relaxed_bare_face": "each element's outermost atom lies at a depth of 0.0 Å for O, 1.0 Å for Si and 1.4 Å for Bi", "hse06_gap_eV": 4.69, "r2scan_rvv10_gap_without_spin_orbit_coupling_eV": 4.54, "spin_orbit_coupling_included": true, "bare_ionisation_energy_eV": 7.5, "bare_electron_affinity_eV": 2.81}, "film": {"formula": "HfSiS", "space_group": "P4/nmm", "lattice_lengths_A": [3.515, 3.515, 7.999], "face": "(001)", "cells_in_the_ending": 1, "outer_planes_before_relaxing": "S, Hf at 0.9 Å", "on_the_relaxed_bare_face": "each element's outermost atom lies at a depth of 0.0 Å for S, 1.0 Å for Hf and 3.1 Å for Si", "note": "The lattice lengths are the unstrained crystal's, and the bare levels the strained film's.", "bare_work_function_eV": 4.91}, "fit": "8 cells of HfSiS(001) on 1 of Bi₄Si₃O₁₂(100), with [1-10] along [001], in 104.8 Å² and 248 atoms; the film is strained by +3.0% and +3.0% in the plane and −1.7% along its normal", "values": {"electron_barrier_eV": 1.84, "hole_barrier_eV": 2.85, "work_of_separation_J_per_m2": 0.7, "shortest_distance_across_A": 1.98, "interface_dipole_eV": 0.27}, "standard_errors": {}, "definitions": {"electron_barrier_eV": "The substrate's conduction edge less the Fermi level.", "hole_barrier_eV": "The Fermi level less the substrate's valence edge.", "work_of_separation_J_per_m2": "The energy to part the interface into two relaxed slabs, with the film still strained.", "shortest_distance_across_A": "The shortest distance between an atom of the substrate and one of the film.", "interface_dipole_eV": "How far joining raises the film's levels against the substrate's, from where a common vacuum level puts them."}, "search": ["the learned potential PET-MAD, with D3's dispersion, relaxed 32 placings, and has a work of separation of 0.99 J/m² for this one, against its own bare slabs", "Bi₄Si₃O₁₂ ends, before relaxing and in one cell of its face, in O, O at 0.6 Å, Si at 1.2 Å, O₃ at 1.7 Å (the cut goes through a plane of Si₂, and leaves it partly filled, with Si)", "HfSiS ends, before relaxing and in one cell of its face, in S, Hf at 0.9 Å"], "other_endings": [], "bonding": "shortest distance across 1.98 Å (Hf–O, the film's atom first); contacts within 1.17 times their covalent radii and 0.7 Å of both atoms' shortest: Hf–O 2.9 per nm² at 1.98–2.06 Å, S–Bi 1.0 per nm² at 2.80 Å, Hf–Bi 1.0 per nm² at 3.74 Å", "structure": {"cell_A": [[10.239, 0.0, 0.0], [0.0, 10.239, 0.0], [0.0, 0.0, 50.4]], "symbols": "O O Si O O O Bi Bi O Si O O Bi Bi O O O O Si Si O O O O Bi Bi O O Si O O Bi Bi O O O O Si Si O O O O Bi Bi O O Si O O Bi Bi O O O O Si Si O O O O Bi Bi O O Si O O Bi Bi O O O O Si Si O O O O Bi Bi O O Si O O Bi Bi O O O O Si Si O O O O Bi Bi O O Si O O Bi Bi O O O O Si Si O O O O Bi Bi O O Si O O Bi Bi O O O O Si Si O O O O Bi Bi O O Si O Bi Bi O O O Si O O S Hf Si Si Hf S S Hf Si Si Hf S S Hf Si Si Hf S S Hf Si Si Hf S S Hf Si Si Hf S S Hf Si Si Hf S S Hf Si Si Hf S S Hf Si Si Hf S S Hf Si Si Hf S S Hf Si Si Hf S S Hf Si Si Hf S S Hf Si Si Hf S S Hf Si Si Hf S S Hf Si Si Hf S S Hf Si Si Hf S S Hf Si Si Hf S", "substrate_atoms": 152, "positions_from_the_learned_potential_A": [[3.49, 2.33, 6.9], [5.06, 0.03, 6.94], [4.61, 1.43, 7.6], [4.05, 5.01, 8.04], [1.18, 4.82, 8.16], [3.74, 0.78, 8.91], [1.82, 2.1, 8.41], [3.84, 8.92, 8.16], [5.82, 2.28, 8.35], [2.65, 5.07, 8.84], [5.63, 8.19, 8.8], [9.8, 1.55, 8.8], [9.57, 5.41, 9.53], [5.77, 4.24, 9.15], [7.5, 6.41, 9.48], [8.19, 3.72, 9.16], [2.71, 3.66, 9.8], [2.65, 6.43, 9.71], [9.01, 2.44, 9.83], [6.51, 7.58, 10.01], [1.73, 1.22, 10.59], [3.14, 9.02, 10.42], [7.3, 8.87, 10.7], [8.12, 1.49, 10.83], [9.4, 9.43, 10.9], [5.98, 0.85, 10.84], [10.0, 3.43, 10.81], [5.53, 6.95, 11.18], [2.54, 0.01, 11.3], [5.63, 3.02, 11.28], [9.67, 7.29, 11.34], [1.87, 3.36, 11.81], [3.34, 6.97, 11.64], [3.84, 4.78, 12.07], [1.18, 5.47, 11.94], [1.36, 9.54, 12.23], [3.79, 0.63, 12.17], [0.01, 6.4, 12.58], [5.08, 3.88, 12.57], [8.9, 9.62, 12.95], [6.46, 0.61, 12.95], [9.02, 5.5, 13.18], [6.34, 4.73, 13.18], [6.85, 6.85, 13.4], [8.51, 3.39, 13.4], [0.61, 7.29, 13.79], [4.51, 2.95, 13.79], [7.68, 0.0, 13.85], [0.39, 3.17, 13.91], [4.73, 7.06, 13.91], [4.29, 0.83, 14.3], [0.83, 9.41, 14.3], [2.17, 1.34, 14.51], [2.95, 8.9, 14.51], [7.06, 9.02, 14.74], [8.29, 1.22, 14.74], [3.84, 7.68, 15.13], [1.28, 2.56, 15.13], [7.06, 6.34, 15.51], [8.29, 3.9, 15.51], [2.17, 3.78, 15.74], [2.95, 6.46, 15.74], [4.29, 4.29, 15.96], [0.83, 5.95, 15.96], [4.73, 8.29, 16.35], [0.39, 1.95, 16.35], [7.68, 5.12, 16.41], [0.61, 8.06, 16.47], [4.51, 2.17, 16.47], [6.85, 8.51, 16.86], [8.51, 1.73, 16.86], [9.02, 9.85, 17.07], [6.34, 0.39, 17.07], [6.46, 4.51, 17.3], [8.9, 5.73, 17.3], [5.12, 1.28, 17.69], [10.24, 8.96, 17.69], [3.78, 4.51, 18.07], [1.34, 5.73, 18.07], [3.9, 0.39, 18.3], [1.22, 9.85, 18.3], [1.73, 1.73, 18.52], [3.39, 8.51, 18.52], [5.73, 2.17, 18.91], [9.62, 8.06, 18.91], [2.56, 5.12, 18.97], [5.5, 8.29, 19.03], [9.85, 1.95, 19.03], [9.41, 5.95, 19.42], [5.95, 4.29, 19.42], [7.29, 6.46, 19.63], [8.06, 3.78, 19.63], [1.95, 3.9, 19.86], [3.17, 6.34, 19.86], [8.96, 2.56, 20.25], [6.4, 7.68, 20.25], [1.95, 1.22, 20.63], [3.17, 9.02, 20.63], [7.29, 8.9, 20.86], [8.06, 1.34, 20.86], [9.41, 9.41, 21.08], [5.95, 0.83, 21.08], [9.85, 3.17, 21.47], [5.5, 7.06, 21.47], [2.56, 0.0, 21.53], [5.73, 2.95, 21.59], [9.62, 7.29, 21.59], [1.73, 3.39, 21.98], [3.39, 6.85, 21.98], [3.9, 4.73, 22.19], [1.22, 5.5, 22.19], [1.38, 9.59, 22.43], [3.75, 0.64, 22.46], [10.23, 6.38, 22.78], [5.12, 3.84, 22.81], [8.97, 9.82, 23.18], [6.38, 0.52, 23.2], [9.01, 5.52, 23.45], [6.38, 4.73, 23.33], [6.77, 6.85, 23.48], [8.53, 3.43, 23.68], [0.57, 7.23, 24.08], [4.57, 3.0, 24.09], [7.67, 0.0, 24.05], [0.46, 3.43, 24.3], [4.74, 7.23, 24.05], [4.28, 0.89, 24.49], [0.9, 9.54, 24.55], [2.14, 1.43, 24.77], [3.0, 8.96, 24.79], [7.16, 8.92, 24.84], [8.07, 1.28, 24.99], [3.98, 7.8, 25.39], [1.35, 2.69, 25.46], [6.45, 6.13, 25.84], [8.03, 3.84, 25.89], [2.38, 3.76, 26.14], [3.2, 6.46, 26.0], [4.23, 4.69, 26.54], [0.64, 6.11, 26.0], [4.92, 8.45, 26.52], [0.37, 2.14, 26.6], [7.6, 5.2, 26.65], [0.93, 8.1, 26.56], [7.02, 8.16, 26.86], [8.66, 1.65, 27.01], [9.28, 9.82, 26.72], [6.92, 4.98, 28.1], [8.81, 6.31, 26.54], [0.09, 8.98, 27.66], [1.18, 9.9, 28.41], [9.42, 7.94, 28.52], [9.24, 7.56, 43.5], [1.56, 7.56, 42.57], [0.28, 8.84, 40.47], [0.28, 6.28, 40.47], [9.24, 7.56, 38.36], [1.56, 7.56, 37.51], [9.24, 7.56, 35.61], [1.56, 7.56, 34.75], [0.29, 8.85, 32.6], [0.3, 6.27, 32.66], [9.29, 7.52, 30.46], [1.74, 7.35, 29.66], [4.12, 7.56, 43.5], [6.68, 7.56, 42.57], [5.4, 8.84, 40.47], [5.4, 6.28, 40.47], [4.12, 7.56, 38.36], [6.68, 7.56, 37.51], [4.12, 7.56, 35.61], [6.68, 7.56, 34.75], [5.39, 8.84, 32.67], [5.42, 6.26, 32.6], [4.12, 7.59, 30.56], [6.57, 7.64, 29.66], [6.68, 5.0, 43.5], [9.24, 5.0, 42.57], [7.96, 6.28, 40.47], [7.96, 3.72, 40.47], [6.68, 5.0, 38.36], [9.24, 5.0, 37.51], [6.68, 5.0, 35.61], [9.24, 5.0, 34.75], [7.96, 6.27, 32.6], [7.94, 3.75, 32.63], [6.77, 4.97, 30.25], [9.4, 4.92, 29.58], [9.24, 2.44, 43.5], [1.56, 2.44, 42.57], [0.28, 3.72, 40.47], [0.28, 1.16, 40.47], [9.24, 2.44, 38.36], [1.56, 2.44, 37.51], [9.24, 2.44, 35.61], [1.56, 2.44, 34.75], [0.3, 3.73, 32.68], [0.29, 1.17, 32.65], [9.25, 2.51, 30.62], [1.57, 2.49, 29.63], [1.56, 5.0, 43.5], [4.12, 5.0, 42.57], [2.84, 6.28, 40.47], [2.84, 3.72, 40.47], [1.56, 5.0, 38.36], [4.12, 5.0, 37.51], [1.56, 5.0, 35.61], [4.12, 5.0, 34.75], [2.86, 6.27, 32.65], [2.86, 3.72, 32.66], [1.58, 4.95, 30.57], [4.08, 4.93, 29.42], [4.12, 2.44, 43.5], [6.68, 2.44, 42.57], [5.4, 3.72, 40.47], [5.4, 1.16, 40.47], [4.12, 2.44, 38.36], [6.68, 2.44, 37.51], [4.12, 2.44, 35.61], [6.68, 2.44, 34.75], [5.41, 3.74, 32.6], [5.38, 1.18, 32.68], [4.09, 2.4, 30.55], [6.6, 2.38, 29.6], [6.68, 10.12, 43.5], [9.24, 10.12, 42.57], [7.96, 1.16, 40.47], [7.96, 8.84, 40.47], [6.68, 10.12, 38.36], [9.24, 10.12, 37.51], [6.68, 10.12, 35.61], [9.24, 10.12, 34.75], [7.95, 1.18, 32.68], [7.96, 8.84, 32.64], [6.6, 10.17, 30.62], [9.01, 0.15, 29.77], [1.56, 10.12, 43.5], [4.12, 10.12, 42.57], [2.84, 1.16, 40.47], [2.84, 8.84, 40.47], [1.56, 10.12, 38.36], [4.12, 10.12, 37.51], [1.56, 10.12, 35.61], [4.12, 10.12, 34.75], [2.83, 1.16, 32.65], [2.84, 8.85, 32.64], [1.56, 10.15, 30.38], [4.15, 10.13, 29.59]], "relaxed_positions_A": [[3.49, 2.33, 6.9], [5.06, 0.03, 6.94], [4.61, 1.43, 7.6], [4.05, 5.01, 8.04], [1.18, 4.82, 8.16], [3.74, 0.78, 8.91], [1.82, 2.1, 8.41], [3.84, 8.92, 8.16], [5.82, 2.28, 8.35], [2.65, 5.07, 8.84], [5.63, 8.19, 8.8], [9.8, 1.55, 8.8], [9.57, 5.41, 9.53], [5.77, 4.24, 9.15], [7.5, 6.41, 9.48], [8.19, 3.72, 9.16], [2.71, 3.66, 9.8], [2.65, 6.43, 9.71], [9.01, 2.44, 9.83], [6.51, 7.58, 10.01], [1.73, 1.22, 10.59], [3.14, 9.02, 10.42], [7.3, 8.87, 10.7], [8.12, 1.49, 10.83], [9.4, 9.43, 10.9], [5.98, 0.85, 10.84], [10.0, 3.43, 10.81], [5.53, 6.95, 11.18], [2.54, 0.01, 11.3], [5.63, 3.02, 11.28], [9.67, 7.29, 11.34], [1.87, 3.36, 11.81], [3.34, 6.97, 11.64], [3.84, 4.78, 12.07], [1.18, 5.47, 11.94], [1.36, 9.54, 12.23], [3.79, 0.63, 12.17], [0.01, 6.4, 12.58], [5.08, 3.88, 12.57], [8.9, 9.62, 12.95], [6.46, 0.61, 12.95], [9.02, 5.5, 13.18], [6.34, 4.73, 13.18], [6.85, 6.85, 13.4], [8.51, 3.39, 13.4], [0.61, 7.29, 13.79], [4.51, 2.95, 13.79], [7.68, 0.0, 13.85], [0.39, 3.17, 13.91], [4.73, 7.06, 13.91], [4.29, 0.83, 14.3], [0.83, 9.41, 14.3], [2.17, 1.34, 14.51], [2.95, 8.9, 14.51], [7.06, 9.02, 14.74], [8.29, 1.22, 14.74], [3.84, 7.68, 15.13], [1.28, 2.56, 15.13], [7.06, 6.34, 15.51], [8.29, 3.9, 15.51], [2.17, 3.78, 15.74], [2.95, 6.46, 15.74], [4.29, 4.29, 15.96], [0.83, 5.95, 15.96], [4.73, 8.29, 16.35], [0.39, 1.95, 16.35], [7.68, 5.12, 16.41], [0.61, 8.06, 16.47], [4.51, 2.17, 16.47], [6.85, 8.51, 16.86], [8.51, 1.73, 16.86], [9.02, 9.85, 17.07], [6.34, 0.39, 17.07], [6.46, 4.51, 17.3], [8.9, 5.73, 17.3], [5.12, 1.28, 17.69], [10.24, 8.96, 17.69], [3.78, 4.51, 18.07], [1.34, 5.73, 18.07], [3.9, 0.39, 18.3], [1.22, 9.85, 18.3], [1.73, 1.73, 18.52], [3.39, 8.51, 18.52], [5.73, 2.17, 18.91], [9.62, 8.06, 18.91], [2.56, 5.12, 18.97], [5.5, 8.29, 19.03], [9.85, 1.95, 19.03], [9.41, 5.95, 19.42], [5.95, 4.29, 19.42], [7.29, 6.46, 19.63], [8.06, 3.78, 19.63], [1.95, 3.9, 19.86], [3.17, 6.34, 19.86], [8.96, 2.56, 20.25], [6.4, 7.68, 20.25], [1.95, 1.22, 20.63], [3.17, 9.02, 20.63], [7.29, 8.9, 20.86], [8.06, 1.34, 20.86], [9.41, 9.41, 21.08], [5.95, 0.83, 21.08], [9.85, 3.17, 21.47], [5.5, 7.06, 21.47], [2.56, 0.0, 21.53], [5.73, 2.95, 21.59], [9.62, 7.29, 21.59], [1.73, 3.39, 21.98], [3.39, 6.85, 21.98], [3.9, 4.73, 22.19], [1.22, 5.5, 22.19], [1.36, 9.6, 22.41], [3.76, 0.64, 22.45], [10.23, 6.38, 22.79], [5.15, 3.87, 22.8], [8.9, 9.69, 23.16], [6.4, 0.62, 23.17], [9.05, 5.53, 23.5], [6.42, 4.79, 23.2], [6.76, 6.86, 23.72], [8.51, 3.44, 23.73], [0.6, 7.26, 24.05], [4.63, 3.05, 24.13], [7.66, 0.03, 24.03], [0.45, 3.39, 24.22], [4.71, 7.33, 24.03], [4.26, 0.89, 24.49], [0.88, 9.52, 24.56], [2.15, 1.43, 24.71], [2.98, 9.0, 24.8], [7.03, 9.07, 24.91], [8.2, 1.3, 24.91], [3.95, 7.82, 25.41], [1.32, 2.68, 25.42], [6.28, 5.88, 25.7], [8.07, 3.86, 25.9], [2.34, 3.78, 26.05], [3.19, 6.43, 25.93], [4.24, 4.66, 26.41], [0.53, 6.08, 25.94], [4.83, 8.46, 26.58], [0.34, 2.11, 26.55], [7.55, 5.28, 26.58], [0.96, 8.05, 26.53], [6.91, 8.75, 27.11], [8.61, 1.6, 27.02], [9.37, 9.82, 26.67], [6.96, 5.05, 28.08], [8.7, 6.4, 26.36], [0.13, 8.95, 27.62], [1.22, 9.87, 28.4], [9.44, 7.95, 28.5], [9.26, 7.59, 43.54], [1.59, 7.59, 42.6], [0.31, 8.87, 40.5], [0.31, 6.31, 40.5], [9.27, 7.59, 38.39], [1.59, 7.59, 37.54], [9.27, 7.59, 35.64], [1.59, 7.59, 34.79], [0.31, 8.87, 32.59], [0.32, 6.3, 32.66], [9.31, 7.55, 30.43], [1.78, 7.35, 29.66], [4.14, 7.59, 43.54], [6.71, 7.59, 42.6], [5.43, 8.87, 40.5], [5.43, 6.31, 40.5], [4.15, 7.59, 38.39], [6.71, 7.59, 37.54], [4.15, 7.59, 35.64], [6.71, 7.59, 34.79], [5.42, 8.87, 32.67], [5.45, 6.29, 32.6], [4.15, 7.62, 30.54], [6.61, 7.68, 29.68], [6.7, 5.03, 43.54], [9.27, 5.03, 42.6], [7.98, 6.31, 40.5], [7.99, 3.75, 40.5], [6.71, 5.03, 38.39], [9.27, 5.03, 37.54], [6.71, 5.03, 35.64], [9.27, 5.03, 34.79], [7.97, 6.29, 32.6], [7.96, 3.78, 32.61], [6.8, 5.02, 30.14], [9.46, 4.96, 29.55], [9.26, 2.47, 43.54], [1.59, 2.47, 42.6], [0.31, 3.75, 40.5], [0.31, 1.19, 40.5], [9.27, 2.47, 38.39], [1.59, 2.47, 37.54], [9.27, 2.47, 35.64], [1.59, 2.47, 34.79], [0.32, 3.75, 32.69], [0.31, 1.19, 32.64], [9.28, 2.54, 30.58], [1.62, 2.53, 29.58], [1.58, 5.03, 43.54], [4.15, 5.03, 42.6], [2.87, 6.31, 40.5], [2.87, 3.75, 40.5], [1.59, 5.03, 38.39], [4.15, 5.03, 37.54], [1.59, 5.03, 35.64], [4.15, 5.03, 34.79], [2.89, 6.3, 32.66], [2.89, 3.74, 32.66], [1.62, 4.98, 30.55], [4.1, 4.96, 29.43], [4.14, 2.47, 43.54], [6.71, 2.47, 42.6], [5.43, 3.75, 40.5], [5.43, 1.19, 40.5], [4.15, 2.47, 38.39], [6.71, 2.47, 37.54], [4.15, 2.47, 35.64], [6.71, 2.47, 34.79], [5.44, 3.77, 32.58], [5.4, 1.21, 32.67], [4.12, 2.41, 30.52], [6.61, 2.41, 29.56], [6.7, 10.15, 43.54], [9.27, 10.15, 42.6], [7.98, 1.19, 40.5], [7.99, 8.87, 40.5], [6.71, 10.15, 38.39], [9.27, 10.15, 37.54], [6.71, 10.15, 35.64], [9.27, 10.15, 34.79], [7.97, 1.22, 32.67], [7.99, 8.87, 32.64], [6.63, 10.21, 30.55], [9.05, 0.21, 29.76], [1.58, 10.15, 43.54], [4.15, 10.15, 42.6], [2.87, 1.19, 40.5], [2.87, 8.87, 40.5], [1.59, 10.15, 38.39], [4.15, 10.15, 37.54], [1.59, 10.15, 35.64], [4.15, 10.15, 34.79], [2.86, 1.18, 32.64], [2.86, 8.88, 32.63], [1.57, 10.16, 30.34], [4.16, 10.17, 29.56]], "largest_force_eV_per_A": 0.047}, "notes_on_the_results": {"warnings": ["Bi₄Si₃O₁₂'s bare levels, and so the dipole, are those of its partly filled plane, and may be far from a real surface's. So may the line-up, where the crystals hardly bond.", "HfSiS has few states at its Fermi level, which its faces, strain or doping can therefore move, and it's calculated without spin–orbit coupling.", "The joined cell has rearranged, moving an atom of O in Bi₄Si₃O₁₂ by 1.4 Å, and another search could end elsewhere.", "Alone, the slab of Bi₄Si₃O₁₂ has rearranged, moving an atom of O by 1.7 Å. Its bare levels are that slab's, and the work is measured against it.", "The method joins the film to the table's slab again only where under 0.5 J/m² of work is left, so this joined cell is the search's own, and may not be the lowest. A lower one would have a higher work, and could have another line-up and dipole.", "The comparison with measurements had each search's own bare slabs and joined cell, so it doesn't test a work that is found this way.", "The comparison with measurements had no search of the whole zone, and took every spin–orbit shift from r²SCAN, so it doesn't test how the edges of Bi₄Si₃O₁₂ are found here."]}, "run_times": ["structure search with the learned potential PET-MAD and D3 (248 atoms): 745 s on 16 vCPUs (AMD EPYC).", "r²SCAN+rVV10 potentials and edges of a bulk crystal in our DFT code (38 atoms): 25 s on 16 vCPUs (AMD EPYC).", "HSE06 band edges of a bulk crystal in our DFT code (38 atoms): 42 s on 60 vCPUs (AMD EPYC).", "r²SCAN+rVV10 relaxation of a slab in our DFT code, 3 runs (96 to 248 atoms): 184 to 3,612 s each on 16 vCPUs (Intel Xeon).", "r²SCAN+rVV10 single point of a slab in our DFT code (248 atoms): 796 s on 60 vCPUs (Intel Xeon).", "r²SCAN+rVV10 single point of a slab in our DFT code, 2 runs (96 to 152 atoms): 109 to 195 s each on 16 vCPUs (AMD EPYC, Intel Xeon).", "r²SCAN+rVV10 single point of the table's slab in our DFT code (152 atoms): 209 s on 16 vCPUs (AMD EPYC).", "HSE06 band edges of Bi₄Si₃O₁₂, at listed points and over the zone, in our DFT code (38 atoms): 83 s on 16 vCPUs (Intel Xeon).", "HSE06 band edges of Bi₄Si₃O₁₂ over the zone, without and with spin–orbit coupling, each started from r²SCAN, in our DFT code (38 atoms): 3,776 s on 16 vCPUs (Intel Xeon)."]}